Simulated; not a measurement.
{"formula": "AuCr4S8", "space_group": "F-43m", "property": "plasma frequency and Fermi velocity", "method": {"name": "r²SCAN", "program": "The DFT code and BoltzTraP2 26.3.1", "known_error": "In our tests on 28 metals, its plasma frequencies missed the measured ones by 13% in the median and were mostly too high, most of all in the magnets Fe and FeSn, at 1.7 and 2.6 times the measured."}, "notes": ["BoltzTraP2 interpolated the bands from 45 irreducible k-points. The sums over the Fermi surface are at 300 K, without spin–orbit coupling. The plasma frequency is Drude's, unscreened. All electrons are taken to have one mean free path λ, which isn't calculated. Correlations that make electrons heavier are left out.", "These are the figures of the magnetic order that is given, and can change much with that order.", "The remaining notes are on the crystal's structure and ground state.", "Without a U, r²SCAN can turn an insulating sulfide or selenide with moments into a metal, as r²SCAN did GaV₄S₈ in our tests, though most such metals had no gap in HSE06 either.", "r²SCAN can give a metal moments that are too large, or that the real one lacks, and can choose the wrong order."], "structure": {"cell": {"a": 9.9}, "sites": [["Au", "4a", 0, 0, 0], ["Cr", "16e", 0.3817, 0.3817, 0.3817], ["S", "16e", 0.1388, 0.1388, 0.1388], ["S", "16e", 0.6188, 0.6188, 0.6188]], "relaxed_in": "r²SCAN", "starting_structure": "a guess, made by putting other elements into a known structure and scaling its cell"}, "values": {"plasma_frequency_eV": 2.07, "rms_fermi_velocity_1e5_m_per_s": 2.6, "resistivity_times_mean_free_path_1e-16_ohm_m2": 35.0, "spin_polarisation_of_current_percent": 11}, "ground_state": {"method": "r²SCAN", "program": "dft", "energy_above_hull_meV_per_atom": 90, "magnetic_order": "ferromagnetic"}, "notes_on_the_results": {"notes": ["The mean plasma frequency is 1.54 eV for the majority spin and 1.38 eV for the minority spin, which add in squares. In these sums the two spins have 0.35 and 0.10 states per eV and atom, with root-mean-square velocities of 2.20 and 3.63 × 10⁵ m/s. With one relaxation time, the current's spin polarisation is 11%, in favour of the majority spin."]}, "run_times": {"this_property": ["r²SCAN single point with band energies, 3 runs (13 atoms, 7×7×7 k-mesh, spin-polarised): from 13 s (bands at 45 k-points) to 44 s (bands at 320 k-points) on 16 vCPUs (AMD EPYC), summing to 71 s.", "BoltzTraP2, band interpolation and Boltzmann transport, 2 runs (13 atoms, 9 bands): 3 s (20 irreducible k-points) and 4 s (45 irreducible k-points) on 4 vCPUs (AMD EPYC).", "Together these used 19 vCPU-minutes."]}}